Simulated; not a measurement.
{"reaction": "WBr5 + CH3CH2OH → W(CH3CH2O)Br4 + HBr", "what": "Protolysis in the gas: the CH3CH2O of CH3CH2OH takes the place of Br on W, and that leaves with its H.", "about": "One reaction of two uncharged molecules in the gas. The first is a precursor for atomic layer or chemical vapour deposition, a fragment of one or the product of its earlier exchanges, and the other a co-reactant, etchant, by-product or radical that it may meet. Such reactions run where doses overlap, and are only analogues of those on a surface. The reaction was listed by rule, so the same pair may react faster in another way, and its molecules may never have been made. Each is taken as a monomer, though some, such as BH3 and many of Al's, dimerise. Formulas show which atoms are joined, and no multiple bonds.", "method": {"program": "PySCF 2.15.1, in Gaussian basis sets with density fitting. Elements beyond Kr have scalar-relativistic core potentials, and lighter ones no relativity.", "search": "The learned potential OrbMol-v2 searched each molecule's shapes, conformers and spins. It sought the path from random guesses with the bonds half made, and by drawing the free molecules together, and followed each saddle down on both sides. Isomers of one complex are taken to interconvert freely.", "structures": "The lowest few forms of each molecule and the lowest path's saddles were relaxed in ωB97X-D3(BJ), in def2-TZVP with def2-SVP on C and H. So were that path's intermediates, and the reactants' complex and the deepest one where the potential binds them by over 34 kJ/mol, in one whole spin. That functional also gave the harmonic vibrations (by finite differences), the dipoles, the Mayer bond orders and the Hirshfeld charges, whose free atoms are spherical, spin-restricted Hartree–Fock ones.", "energies": "Single points on those structures in def2-TZVPD, with no counterpoise correction. ωB97M-V is the main method, and each molecule has the spin that is lowest in it. Open shells are unrestricted, and so is a singlet saddle, pair's complex or molecule with a partly filled d shell, where ωB97X-D3(BJ) finds that lower. Those states were tested for stability only in that functional, from which the others start. The d⁰ molecules of Cr, Ru and Os were tested too, unless a doubt says otherwise, but are taken as open shells only where all four functionals prefer that by 8 kJ/mol or more, since exact exchange favours it. Other singlet molecules are restricted and untested. r²SCAN has no exact exchange, and usually puts barriers too low. Spin–orbit coupling is left out, but for the levels of free O, OH and halogen atoms, which are from separate first-order PBE0 runs in our DFT code.", "thermal_terms": "Ideal gases at 1 bar, of rigid rotors with unscaled harmonic vibrations, each in one conformer. The entropy of modes under about 100 cm⁻¹ is damped by Grimme's formula. All the methods share these terms.", "rates": "Transition-state theory from the free reactants over each saddle, with Eckart's tunnelling. That is in series with their meeting, as hard spheres 5 Å across, and with the products' parting, by detailed balance with such a meeting (or for a single product, with its falling apart at kT/h). They're forward rates, in the limit of high pressure, with any complex in a steady state. An error of 10 kJ/mol changes one eightfold at 300 °C. The shared entropies' error can be tenfold too, and isn't in the spread."}, "known_errors": ["Against measurements on small molecules, ωB97M-V missed three of our five marks. Its reaction enthalpies are off by 7 kJ/mol on average (8%) in 27 cases with no transition metal, which passed, and by 20 (24%) in 14 with one, which missed. Its 16 rates of abstraction are off threefold on average, which passed. Its 12 other rates are off twentyfold, and their changes between like cases by 106%, which missed. The worst are its only two of transition metals: Ti(NMe2)4 with NH3 is ten million times too slow, for no known reason, and Fe(CO)4 with H2, which changes spin, 20,000 times too fast. Its 20 activation energies are off by 7 kJ/mol (42%), which missed. In that order CCSD(T), which lacks that Ti case, is off by 6%, 16%, elevenfold, eightfold and 21%. Four more cases have no calculated rate. Nearly all the rates are of silanes and germanes, and none is of Mo, W, Ru, Rh or Ir, nor of an exchange between centres, a silylation, an addition to an oxo or a transfer of O.", "In 47 random cases with a rate, most of them small, a separate search from other random starts gave one over ten times higher in 1 (2%), by 300,000 times, and over ten times lower in 2.", "DFT refines only the potential's lowest saddle for a stage, unless that fails. "], "molecules": {"WBr5": {"spin": "doublet", "reacting_bonds": ["W–Br 2.39 Å, order 1.20"], "charges_e": ["W +0.39"], "dipole_D": 1.19, "symmetry_number": 2}, "CH3CH2OH": {"spin": "singlet", "reacting_bonds": ["H–O 0.96 Å, order 0.98"], "dipole_D": 1.66, "symmetry_number": 1}, "W(CH3CH2O)Br4": {"spin": "doublet", "reacting_bonds": ["W–O 1.78 Å, order 1.33"], "charges_e": ["W +0.49"], "dipole_D": 4.63, "symmetry_number": 1}, "HBr": {"spin": "singlet", "reacting_bonds": ["H–Br 1.42 Å, order 0.99"], "dipole_D": 0.95, "symmetry_number": 1}}, "reaction_enthalpy_at_298_K_kJ_mol": {"ωB97M-V": -59.5, "PW6B95-D3(BJ)": -43.8, "PBE0-D3(BJ)": -43.4, "r²SCAN-D4": -49.7, "range": "16.1 kJ/mol, 33% of their mean size", "signs": "agree"}, "of_which_zero_point_kJ_mol": -10.4, "reaction_entropy_at_298_K_J_mol_K": -17.0, "ωB97M-V_reaction_free_energy_at_1_bar_kJ_mol": {"100 °C": -52.7, "200 °C": -50.4, "300 °C": -48.2, "400 °C": -46.1}, "paths": [{"whole_spin": "doublet", "tries": 224, "path": "The lowest found. A lower one may exist.", "stages": [{"saddle_between": "the reactants' complex and the products' complex, by descents on the potential, whose saddle is like this one", "imaginary_mode_cm-1": "876i", "enthalpy_over_the_free_reactants_at_298_K_kJ_mol": {"ωB97M-V": -12.0, "PW6B95-D3(BJ)": -5.9, "PBE0-D3(BJ)": -11.8, "r²SCAN-D4": -20.0, "range": "14.1 kJ/mol, 113% of their mean size", "signs": "agree"}, "of_which_zero_point_kJ_mol": -11.1, "entropy_at_298_K_J_mol_K": -175.7, "parting": ["W–Br 2.76 Å, order 0.50", "H–O 1.39 Å, order 0.23"], "forming": ["W–O 1.94 Å, order 0.88", "H–Br 1.57 Å, order 0.69"], "charge_on_the_first_reactants_atoms_e": -0.11, "spin_on_them": 1.0, "structure_Å": "W 0.00 0.00 0.00; Br 1.71 0.32 1.64; Br 1.15 -0.63 -2.00; Br -0.25 -2.35 0.65; Br 0.13 2.38 -0.63; Br -2.31 -0.23 -1.49; C -3.08 1.29 2.75; H -3.24 2.10 3.48; H -3.08 0.33 3.28; H -3.92 1.30 2.04; C -1.76 1.51 2.04; H -0.91 1.50 2.73; H -1.74 2.47 1.48; O -1.55 0.46 1.08; H -2.40 0.22 0.01"}], "lowest_complexes_found": [{"what": "the reactants' complex", "enthalpy_over_the_free_reactants_at_298_K_kJ_mol": {"ωB97M-V": -81.3, "PW6B95-D3(BJ)": -75.7, "PBE0-D3(BJ)": -73.6, "r²SCAN-D4": -74.8, "range": "7.7 kJ/mol, 10% of their mean size", "signs": "agree"}, "entropy_at_298_K_J_mol_K": -168.4, "parting": ["W–Br 2.47 Å, order 1.03", "H–O 0.97 Å, order 0.92"], "forming": ["W–O 2.25 Å, order 0.37", "H–Br 2.61 Å, order 0.00"], "charge_on_the_first_reactants_atoms_e": -0.23, "spin_on_them": 1.0}]}], "rates": {"°C": [100, 200, 300, 400], "log10_rate_constant_cm3_per_molecule_and_s": {"ωB97M-V": [-14.0, -14.3, -14.4, -14.5], "PW6B95-D3(BJ)": [-14.9, -14.9, -15.0, -15.0], "PBE0-D3(BJ)": [-14.0, -14.3, -14.4, -14.5], "r²SCAN-D4": [-12.9, -13.4, -13.7, -13.9], "range": [2.0, 1.5, 1.3, 1.1]}, "ωB97M-V_log10_chance_per_collision": [-4.5, -4.9, -5.0, -5.1], "ωB97M-V_limited_at_300_°C_by": "a saddle", "ωB97M-V_tunnelling_factor_at_the_highest_saddle": [1.0, 1.0, 1.0, 1.0]}, "doubts": ["An open 5d shell has strong spin–orbit coupling, which is left out, and can move these energies by tens of kJ/mol."], "run_times": ["search over shapes, conformers and spins, with the learned potential OrbMol-v2, 4 runs (2 to 13 atoms): 14 to 66 s each on 4 vCPUs (AMD EPYC, Intel Xeon).", "ωB97X-D3(BJ) relaxations and vibrations, and single points in four functionals, in PySCF, 2 runs (6 to 13 atoms): 4,253 to 6,955 s each on 16 vCPUs (AMD EPYC).", "ωB97X-D3(BJ) relaxations and vibrations, and single points in four functionals, in PySCF, 2 runs (2 to 9 atoms): 10 to 112 s each on 4 vCPUs (AMD EPYC, Intel Xeon).", "search for a reaction's path, with the learned potential OrbMol-v2, 2 runs (15 atoms): 509 to 543 s each on 16 vCPUs (AMD EPYC).", "ωB97X-D3(BJ) saddle search and vibrations, and single points in four functionals, in PySCF (15 atoms): 6,231 s on 16 vCPUs (AMD EPYC).", "ωB97X-D3(BJ) relaxation of a complex, its vibrations, and single points in four functionals, in PySCF (15 atoms): 7,327 s on 16 vCPUs (AMD EPYC)."]}